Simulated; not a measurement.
{"property": "nucleation of a metal on a surface: a small cluster, flat against heaped", "metal": "Sb", "atoms": 2, "substrate": "hydroxylated monoclinic HfO₂(-111), with 2.3 terminal OH and 2.3 bridging OH per nm²", "series": ["Sb clusters on hydroxylated monoclinic HfO₂(-111), with 2.3 terminal OH and 2.3 bridging OH per nm², by the number of atoms", "Clusters of 2 atoms on hydroxylated monoclinic HfO₂(-111), with 2.3 terminal OH and 2.3 bridging OH per nm², by the metal", "Clusters of 2 Sb atoms, by the substrate"], "slab": "The slab was cut from the bulk crystal, with 3 trilayers, of which the lowest is held. Water was split on it, at places that were sought with the learned potential PET-MAD and ranked in r²SCAN+rVV10. Its back has the same ending, which is held too. Its cell has 126 atoms. A terminal OH can lean over to bridge two Hf at almost no change of energy, so an adsorbate can move it. On the like face of ZrO₂ every OH is bridging.", "method": "Plane-wave PAW DFT, with a dipole correction, a 2×2 k-mesh and 0.03 eV of Gaussian smearing, from which the energies are extrapolated to none. r²SCAN+rVV10 (cutoff 570 eV) chose the structures. PBEsol (510 eV) and rev-vdW-DF2 (510 eV) relaxed those again wherever they give a value, with no wider search. All are on r²SCAN+rVV10's lattice. HSE06+D3(BJ) (510 eV) gives single points on r²SCAN+rVV10's structures. In the DFT code each final energy had a search for lower electronic states with collinear spins, which doesn't try every magnetic order. There is no spin–orbit, zero-point or thermal term, and no vibrations were calculated. The free atom is in each method's lowest state, which needn't be the real atom's.", "search": "The learned potentials PET-MAD-S v1.6.0 and PET-OMat-S v1.0.0 (with D3) and a third one relaxed 350 random, grown and altered starts, and any that split or came within 4.3 Å of its periodic image was dropped. r²SCAN+rVV10 at 450 eV on a 1×1 k-mesh shifted off Γ began to relax 18 of their low structures, and went on with 6, of which 3 had the full settings. A potential also chose some of the relaxations' steps, but every structure here ends on DFT's own forces (at most 0.06 eV/Å, or 0.08 in the other relaxed methods).", "definitions": "A cluster is heaped if an atom sits on top of others, or stands over 1.2 Å above one and clearly further from the slab, so an upright one counts. Any other is called flat, and can be tilted, puckered or even three-dimensional. Either may be a saddle. One under which a bond of the slab has parted counts apart, as reacted. Reactions, alloying and defects weren't searched for. But for their difference, the energies are of the lower of flat and heaped, and a positive binding is a gain.", "known_errors": "This method missed our own marks against measurements. In r²SCAN+rVV10, dimers' binding on metals had a median error of 47% (0.09 eV; always guessing the measured median gives 34%), too strong in 6 of 14, with the right sign in 10 of 11 changes over 0.1 eV. Lone atoms' binding, nearly all on metals, had a median error of 26% (0.53 eV; always guessing the measured median gives 15%), too strong in 21 of 26, with the right sign in 48 of 62 changes over 0.1 eV. Whether the flat cluster of six is the lower gave the observed wetting in 50 of 59 pairs, and wrongly said 'wets' in 9 and 'does not wet' in 0, while guessing that metals alone are wetted gets 50. No nitride, silica or passivated face was among these. A search of twice the effort from another seed, on 25 random pairs of this sort, ended over 0.1 eV lower for 8 of 129 structures and as much higher for 1 (by at most 1.2 eV, or 11% of that one's binding against free atoms). It found 6 forms that the first hadn't, and missed 3. With a denser mesh (and a metal one layer thicker) or a wider sheet, the binding per atom of 12 clusters of four against free atoms moved by at most 0.09 eV (2%). Heaped less flat moved by at most 0.11 eV (10% of its mean size), but for one case whose new search missed the lowest heap, by 2.0 eV.", "energies_eV": {"heaped less flat, for the whole cluster (positive if flat is lower)": {"r²SCAN+rVV10": 0.55, "PBEsol": 0.46, "rev-vdW-DF2": 0.44, "HSE06+D3(BJ)": 0.64}, "binding per atom, against lone adatoms": {"r²SCAN+rVV10": 1.09, "PBEsol": 1.26, "rev-vdW-DF2": 1.14, "HSE06+D3(BJ)": 1.07}, "binding of the last atom, against a lone adatom": {"r²SCAN+rVV10": 2.18, "PBEsol": 2.51, "rev-vdW-DF2": 2.28, "HSE06+D3(BJ)": 2.14}, "binding per atom, against free atoms": {"r²SCAN+rVV10": 1.98, "PBEsol": 2.16, "rev-vdW-DF2": 2.08, "HSE06+D3(BJ)": 2.13}}, "agreement_on_the_sign": {"heaped less flat, for the whole cluster (positive if flat is lower)": "all 4 methods agree", "binding per atom, against lone adatoms": "all 4 methods agree"}, "structures_in_r²SCAN+rVV10": {"surface_cell_ang": [[11.87, 0.0], [-4.94, 11.03]], "flat": {"shape": "a line", "raised_atoms": 0, "distances_between_neighbours_ang": [2.65], "each_atom's_nearest_in_the_slab_ang": ["O 2.26", "O 2.24"], "heights_over_the_clean_slab's_highest_atom_but_H_ang": [1.04, 1.21], "largest_move_of_a_slab_atom_but_H_ang": 0.39, "bader_charge_e": 0.14, "atoms'_Hirshfeld_moments_muB": [0.0, 0.0], "moment_of_the_cell_muB": 0.0, "highest_filled_and_lowest_empty_level_on_the_mesh_from_the_vacuum_eV": [-5.17, -2.79], "binding_within_the_cluster_lifted_off_and_frozen_eV": 2.65, "binding_of_that_frozen_cluster_to_the_slab_eV": 1.32, "distance_to_its_periodic_image_ang": 9.9, "atoms_from_its_middle_ang": ["Sb -1.04 -0.82 -0.09", "Sb 1.04 0.82 0.09"], "nearest_slab_atoms_ang": ["O 2.68 -0.23 -1.03", "O -1.42 -0.27 -2.25", "H 3.49 -0.25 -0.51", "Hf -0.25 -2.16 -2.74", "Hf -0.09 1.32 -2.95", "O 1.92 1.85 -2.99"]}, "heaped": {"shape": "a line", "raised_atoms": 1, "distances_between_neighbours_ang": [2.53], "each_atom's_nearest_in_the_slab_ang": ["O 2.28", "H 2.78"], "heights_over_the_clean_slab's_highest_atom_but_H_ang": [1.16, 2.51], "largest_move_of_a_slab_atom_but_H_ang": 0.72, "bader_charge_e": 0.04, "atoms'_Hirshfeld_moments_muB": [0.0, 0.0], "moment_of_the_cell_muB": 0.0, "highest_filled_and_lowest_empty_level_on_the_mesh_from_the_vacuum_eV": [-5.17, -3.68], "binding_within_the_cluster_lifted_off_and_frozen_eV": 2.8, "binding_of_that_frozen_cluster_to_the_slab_eV": 0.61, "distance_to_its_periodic_image_ang": 10.5, "atoms_from_its_middle_ang": ["Sb 0.18 1.05 -0.67", "Sb -0.18 -1.05 0.67"], "nearest_slab_atoms_ang": ["O 2.20 0.86 -1.71", "H 1.11 -2.02 -1.60", "H 2.88 0.47 -1.16", "O 0.41 0.23 -3.71", "O -1.98 0.48 -3.04", "Hf -0.73 2.06 -3.72"]}}, "states_in_HSE06+D3(BJ)": {"flat": {"moment_of_the_cell_muB": 0.0, "highest_filled_and_lowest_empty_level_on_the_mesh_from_the_vacuum_eV": [-5.42, -2.48]}, "heaped": {"moment_of_the_cell_muB": 0.0, "highest_filled_and_lowest_empty_level_on_the_mesh_from_the_vacuum_eV": [-5.4, -3.42]}, "clean slab": {"band_edges_from_the_vacuum_on_a_2x2_mesh_through_Gamma_eV": [-7.74, -1.76]}, "D3's_part_of_heaped_less_flat_which_can_jump_with_coordination_eV": 0.22}, "lone_adatom": {"binding_against_the_free_atom_eV": {"r²SCAN+rVV10": 0.89, "PBEsol": 0.9, "rev-vdW-DF2": 0.94, "HSE06+D3(BJ)": 1.06}, "in_r²SCAN+rVV10": {"each_atom's_nearest_in_the_slab_ang": ["O 2.14"], "heights_over_the_clean_slab's_highest_atom_but_H_ang": [1.11], "largest_move_of_a_slab_atom_but_H_ang": 0.54, "bader_charge_e": 0.09, "atoms'_Hirshfeld_moments_muB": [0.9], "moment_of_the_cell_muB": 1.0, "highest_filled_and_lowest_empty_level_on_the_mesh_from_the_vacuum_eV": [-4.69, -3.23]}}, "free_atom's_unpaired_electrons": {"r²SCAN+rVV10": 3.0, "PBEsol": 3.0, "rev-vdW-DF2": 3.0, "HSE06+D3(BJ)": 3.0}, "clean_slab_in_r²SCAN+rVV10": {"band_edges_from_the_vacuum_on_a_2x2_mesh_through_Gamma_eV": [-7.01, -2.15]}, "run_times": ["relaxations with a learned potential, and not DFT, 6 runs (127 to 128 atoms): 1 to 14 s each on one shared H100.", "search for a cluster's structures on the learned potential PET-MAD-S v1.6.0, 2 runs (127 to 128 atoms): 643 to 772 s each on 8 vCPUs (AMD EPYC).", "search for a cluster's structures on the learned potential PET-OMat-S v1.0.0, 2 runs (127 to 128 atoms): 369 to 511 s each on 8 vCPUs (AMD EPYC, Intel Xeon).", "r²SCAN+rVV10 points of a first look at a cluster, in the DFT code, 14 runs (127 to 128 atoms): 13 to 23 s each on one H100.", "r²SCAN+rVV10 points of a first look at a cluster (first steps chosen on PET-MAD-S v1.6.0, corrected to them), in the DFT code, 8 runs (127 to 128 atoms): 23 to 48 s each on one H100.", "r²SCAN+rVV10 points of a first look at a cluster (first steps chosen on PET-OMat-S v1.0.0, corrected to them), in the DFT code, 7 runs (127 to 128 atoms): 22 to 38 s each on one H100.", "r²SCAN+rVV10 points that relax a cluster (first steps chosen on PET-OMat-S v1.0.0, corrected to them), in the DFT code, 4 runs (127 to 128 atoms): 15 to 32 s each on one H100.", "r²SCAN+rVV10 points that relax a cluster (first steps chosen on PET-MAD-S v1.6.0, corrected to them), in the DFT code, 3 runs (127 to 128 atoms): 20 to 67 s each on one H100.", "r²SCAN+rVV10 points that relax a cluster, in the DFT code, 4 runs (127 to 128 atoms): 10 to 25 s each on one H100.", "r²SCAN+rVV10 points that relax a cluster, with the search for lower states (first steps chosen on PET-OMat-S v1.0.0, corrected to them), in the DFT code (128 atoms): 66 s on one H100.", "r²SCAN+rVV10 points that relax a cluster, with the search for lower states (first steps chosen on PET-MAD-S v1.6.0, corrected to them), in the DFT code, 2 runs (127 to 128 atoms): 46 to 69 s each on one H100.", "r²SCAN+rVV10 points that relax a cluster, with the search for lower states, in the DFT code, 2 runs (127 to 128 atoms): 38 to 65 s each on one H100.", "PBEsol points that relax a cluster, with the search for lower states (first steps chosen on PET-OMat-S v1.0.0, corrected to them), in the DFT code (128 atoms): 29 s on one H100.", "rev-vdW-DF2 points that relax a cluster, with the search for lower states (first steps chosen on PET-OMat-S v1.0.0, corrected to them), in the DFT code (128 atoms): 34 s on one H100.", "HSE06+D3(BJ) single point of a cluster on its slab, with the search for lower states, in the DFT code, 3 runs (127 to 128 atoms): 88 to 114 s each on one H100.", "r²SCAN+rVV10 single points of a cluster lifted off its slab, with the search for lower states, in the DFT code, 2 runs (2 atoms): 11 to 12 s each on one H100.", "PBEsol points that relax a cluster, with the search for lower states (first steps chosen on PET-MAD-S v1.6.0, corrected to them), in the DFT code (128 atoms): 60 s on one H100.", "rev-vdW-DF2 points that relax a cluster, with the search for lower states (first steps chosen on PET-MAD-S v1.6.0, corrected to them), in the DFT code (128 atoms): 42 s on one H100.", "r²SCAN+rVV10 relaxation of a clean slab (126 atoms): 1,119 s on 16 vCPUs (Intel Xeon).", "test of whether clusters break a slab's bonds, on the learned potential PET-MAD-S v1.6.0 (130 atoms): 276 s on 4 vCPUs (Intel Xeon).", "test of whether clusters break a slab's bonds, on the learned potential PET-OMat-S v1.0.0 (130 atoms): 186 s on 4 vCPUs (Intel Xeon).", "drawing of a cluster's random starts, 14 runs (127 to 132 atoms): 3 to 4 s each on 4 vCPUs (AMD EPYC).", "PBEsol relaxation of a clean slab, 2 runs (126 atoms): 166 to 484 s each on 16 vCPUs (Intel Xeon).", "PBEsol points that relax a cluster, with the search for lower states, in the DFT code (127 atoms): 30 s on one H100.", "rev-vdW-DF2 relaxation of a clean slab, 2 runs (126 atoms): 266 to 363 s each on 16 vCPUs (Intel Xeon).", "rev-vdW-DF2 points that relax a cluster, with the search for lower states, in the DFT code (127 atoms): 25 s on one H100.", "r²SCAN+rVV10 single point of a clean slab, with the search for lower states, in the DFT code (126 atoms): 700 s on 16 vCPUs (Intel Xeon).", "r²SCAN+rVV10 states of a free atom in the DFT code (1 atoms): 58 s on 8 vCPUs (AMD EPYC).", "r²SCAN+rVV10 single point of a clean slab, for its band edges, in the DFT code (126 atoms): 10 s on one H200.", "PBEsol single point of a clean slab, with the search for lower states, in the DFT code (126 atoms): 386 s on 16 vCPUs (Intel Xeon).", "PBEsol states of a free atom in the DFT code (1 atoms): 46 s on 8 vCPUs (Intel Xeon).", "rev-vdW-DF2 single point of a clean slab, with the search for lower states, in the DFT code (126 atoms): 333 s on 16 vCPUs (Intel Xeon).", "rev-vdW-DF2 states of a free atom in the DFT code (1 atoms): 109 s on 8 vCPUs (Intel Xeon).", "HSE06+D3(BJ) single point of a clean slab, with the search for lower states, in the DFT code (126 atoms): 95 s on one H200.", "HSE06+D3(BJ) states of a free atom in the DFT code (1 atoms): 38 s on 8 vCPUs (Intel Xeon).", "HSE06+D3(BJ) single point of a clean slab, for its band edges, in the DFT code (126 atoms): 20 s on one H200."]}